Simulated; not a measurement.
{"material": "Fm-3m RbBr(100) on P6₃/mmc InSe(0001)", "family": "junctions of semiconductors and insulators", "design": {"substrate": "InSe", "film": "RbBr", "fit": 1}, "method": "One abrupt interface between two stoichiometric slabs in vacuum, at 0 K, with the film strained to the substrate. Indices are on the axes of each space group's standard setting. Each crystal was relaxed beforehand in r²SCAN+rVV10 in VASP. The learned potential PET-MAD ranked its faces and endings, and with D3 chose the arrangement, and but for magnetic metals and some other magnets set the film's thinning and inner displacements and each slab's far face, which DFT holds as they are. r²SCAN+rVV10 in our DFT code (PAW, 480 eV, dipole correction) relaxed up to 6 Å on each side of the interface, and the same atoms of each slab alone, for up to three pairs of endings. The values are those of the pair with the highest work of separation less the cost of its two cuts, which is the potential's less what the bare slabs gain in DFT. Band edges are those of the unstrained bulk crystals in HSE06, plus any spin–orbit shift from r²SCAN in VASP, lined up by the atoms' potentials in each slab's middle, and followed to the interface along any field there.", "check_against_measurements": {"summary": "The valence offsets were compared with published measurements on 103 pairs, whatever face was measured, and the conduction offsets on 40, many of them derived from measured gaps. They were 0.91 and 0.93 eV off (root mean square). Half of the valence offsets were within 0.38 eV, but 19 missed by over 1 eV, and the worst by 3.9 eV. Sorted afterwards, those with a face that is said to be made neutral by a partly filled plane, or with a warning of a field, did no better than predicting no change, and those with a gap of over 6 eV were about 1.2 eV off. The work and the dipole are unchecked. About a fifth of the library was added after this comparison: most of its magnets, ordered alloys and semimetals, every crystal of over 24 atoms, and those with Pr, Nd or a noble gas.", "properties": {"valence offset": {"bar": "missed, with a mean error in a change of 0.92 eV, against a bar of 0.35 and 1.76 for predicting no change", "least_change_taken_as_resolved": "0.95 eV"}, "conduction offset": {"bar": "missed, with a mean error in a change of 0.70 eV, against a bar of 0.35 and 1.42 for predicting no change", "least_change_taken_as_resolved": "0.95 eV"}}}, "known_limit": "Our DFT code often warns that a k-mesh, which is shifted off Γ, lacks the crystal's symmetry. For 107 bulk crystals with that warning, the HSE06 gaps were within 0.1 eV of VASP's. Its effect on the slabs is untested.", "warnings": ["Nothing tests how far the two crystals would react in time, or whether this interface could be grown. Other faces, endings or oxygen contents can give very different values."], "substrate": {"formula": "InSe", "space_group": "P6_3/mmc", "lattice_lengths_A": [4.026, 4.026, 16.911], "face": "(0001)", "cells_in_the_ending": 1, "outer_planes_before_relaxing": "Se, In at 1.3 Å", "on_the_relaxed_bare_face": "each element's outermost atom lies at a depth of 0.0 Å for Se and 1.3 Å for In", "hse06_gap_eV": 1.12, "r2scan_rvv10_gap_without_spin_orbit_coupling_eV": 0.81, "spin_orbit_coupling_included": true, "bare_ionisation_energy_eV": 5.69, "bare_electron_affinity_eV": 4.57}, "film": {"formula": "RbBr", "space_group": "Fm-3m", "lattice_lengths_A": [6.857, 6.857, 6.857], "face": "(100)", "cells_in_the_ending": 1, "outer_planes_before_relaxing": "RbBr, RbBr at 3.4 Å", "on_the_relaxed_bare_face": "each element's outermost atom lies at a depth of 0.0 Å for Rb and 0.0 Å for Br", "note": "The lattice lengths are the unstrained crystal's, and the bare levels the strained film's.", "hse06_gap_eV": 5.36, "r2scan_rvv10_gap_without_spin_orbit_coupling_eV": 4.85, "spin_orbit_coupling_included": true, "bare_ionisation_energy_eV": 6.4, "bare_electron_affinity_eV": 1.04}, "fit": "3 cells of RbBr(100) on 5 of InSe(0001), with [001] along [1-100], in 70.2 Å² and 96 atoms; the film is strained by +1.7% and −2.1% in the plane and +0.3% along its normal", "values": {"valence_offset_eV": -0.93, "conduction_offset_eV": 3.31, "work_of_separation_J_per_m2": 0.2, "shortest_distance_across_A": 3.73, "interface_dipole_eV": -0.22, "alignment": "straddling (type I), with the lower conduction edge in InSe and the higher valence edge in InSe"}, "standard_errors": {}, "definitions": {"valence_offset_eV": "The film's valence edge less the substrate's.", "conduction_offset_eV": "The film's conduction edge less the substrate's.", "work_of_separation_J_per_m2": "The energy to part the interface into two relaxed slabs, with the film still strained.", "shortest_distance_across_A": "The shortest distance between an atom of the substrate and one of the film.", "interface_dipole_eV": "How far joining raises the film's levels against the substrate's, from where a common vacuum level puts them."}, "search": ["the learned potential PET-MAD, with D3's dispersion, relaxed 32 placings, and has a work of separation of 0.25 J/m² for this one", "InSe ends, before relaxing and in one cell of its face, in Se, In at 1.3 Å", "RbBr ends, before relaxing and in one cell of its face, in RbBr, RbBr at 3.4 Å"], "other_endings": [], "bonding": "shortest distance across 3.73 Å (Rb–Se, the film's atom first); contacts within 1.17 times their covalent radii and 0.7 Å of both atoms' shortest: Rb–Se 7.1 per nm² at 3.73–3.95 Å", "structure": {"cell_A": [[0.0, 6.973, 0.0], [-10.064, -3.486, 0.0], [0.0, 0.0, 56.0]], "symbols": "Se In In Se Se In In Se Se In In Se Se In In Se Se In In Se Se In In Se Se In In Se Se In In Se Se In In Se Se In In Se Se In In Se Se In In Se Se In In Se Se In In Se Se In In Se Rb Br Rb Br Rb Br Rb Br Rb Br Rb Br Rb Br Rb Br Rb Br Rb Br Rb Br Rb Br Rb Br Rb Br Rb Br Rb Br Rb Br Rb Br", "substrate_atoms": 60, "positions_from_the_learned_potential_A": [[-8.04, 2.33, 6.65], [-6.03, 1.17, 7.92], [-6.04, 1.16, 10.71], [-8.05, 2.32, 11.98], [-6.04, 1.16, 15.11], [-8.05, 2.32, 16.38], [-8.05, 2.32, 19.17], [-6.04, 1.16, 20.44], [-8.05, 2.32, 23.57], [-6.04, 1.16, 24.84], [-6.02, 1.14, 27.64], [-8.04, 2.29, 28.91], [-4.02, 2.33, 6.65], [-2.01, 1.17, 7.92], [-2.01, 1.16, 10.71], [-4.03, 2.32, 11.98], [-2.01, 1.16, 15.11], [-4.03, 2.32, 16.38], [-4.03, 2.32, 19.17], [-2.01, 1.16, 20.44], [-4.03, 2.32, 23.57], [-2.01, 1.17, 24.82], [-2.01, 1.17, 27.61], [-4.02, 2.32, 28.93], [-6.03, -1.16, 6.65], [-4.02, 4.66, 7.92], [-4.03, 4.65, 10.71], [-6.04, -1.16, 11.98], [-4.03, 4.65, 15.11], [-6.04, -1.16, 16.38], [-6.04, -1.16, 19.17], [-4.03, 4.65, 20.44], [-6.04, -1.16, 23.57], [-4.03, 4.65, 24.83], [-4.03, 4.63, 27.62], [-6.04, -1.2, 28.92], [-10.06, -1.16, 6.65], [-8.05, -2.32, 7.92], [-8.05, -2.32, 10.71], [0.0, 2.32, 11.98], [-8.05, -2.32, 15.11], [0.0, 2.32, 16.38], [0.0, 2.32, 19.17], [-8.05, -2.32, 20.44], [0.0, 2.32, 23.57], [-8.05, -2.33, 24.84], [-8.06, -2.34, 27.65], [-0.01, 2.32, 28.93], [-2.01, 5.82, 6.65], [-10.06, 1.17, 7.92], [0.0, 4.65, 10.71], [-2.01, 5.81, 11.98], [0.0, 4.65, 15.11], [-2.01, 5.81, 16.38], [-2.01, 5.81, 19.17], [0.0, 4.65, 20.44], [-2.01, 5.81, 23.57], [-10.06, 1.16, 24.83], [-0.0, 4.63, 27.62], [-2.01, 5.83, 28.89], [-5.39, 0.57, 49.35], [-5.39, 4.06, 49.35], [-5.39, 4.07, 45.94], [-5.39, 0.58, 45.93], [-5.39, 0.57, 42.49], [-5.39, 4.06, 42.49], [-5.39, 4.06, 39.05], [-5.39, 0.57, 39.05], [-5.39, 0.56, 35.6], [-5.39, 4.05, 35.63], [-5.39, 4.05, 32.13], [-5.38, 0.59, 32.26], [-2.04, 4.06, 49.35], [-2.04, 0.58, 49.35], [-2.03, 0.58, 45.94], [-2.03, 4.06, 45.93], [-2.04, 4.06, 42.49], [-2.04, 0.57, 42.49], [-2.04, 0.57, 39.05], [-2.04, 4.06, 39.05], [-2.04, 4.04, 35.6], [-2.04, 0.56, 35.62], [-2.03, 0.59, 32.12], [-2.03, 4.04, 32.25], [-8.75, -2.91, 49.35], [-8.75, 0.58, 49.35], [-8.74, 0.58, 45.94], [-8.74, -2.91, 45.93], [-8.75, -2.91, 42.49], [-8.75, 0.57, 42.49], [-8.75, 0.57, 39.05], [-8.75, -2.91, 39.05], [-8.75, -2.91, 35.6], [-8.75, 0.58, 35.63], [-8.74, 0.59, 32.13], [-8.74, -2.89, 32.26]], "relaxed_positions_A": [[-8.04, 2.33, 6.65], [-6.03, 1.17, 7.92], [-6.04, 1.16, 10.71], [-8.05, 2.32, 11.98], [-6.04, 1.16, 15.11], [-8.05, 2.32, 16.38], [-8.05, 2.32, 19.17], [-6.04, 1.16, 20.44], [-8.05, 2.32, 23.57], [-6.04, 1.16, 24.84], [-6.03, 1.15, 27.64], [-8.05, 2.3, 28.89], [-4.02, 2.33, 6.65], [-2.01, 1.17, 7.92], [-2.01, 1.16, 10.71], [-4.03, 2.32, 11.98], [-2.01, 1.16, 15.11], [-4.03, 2.32, 16.38], [-4.03, 2.32, 19.17], [-2.01, 1.16, 20.44], [-4.03, 2.32, 23.57], [-2.01, 1.17, 24.82], [-2.01, 1.18, 27.6], [-4.02, 2.33, 28.9], [-6.03, -1.16, 6.65], [-4.02, 4.66, 7.92], [-4.03, 4.65, 10.71], [-6.04, -1.16, 11.98], [-4.03, 4.65, 15.11], [-6.04, -1.16, 16.38], [-6.04, -1.16, 19.17], [-4.03, 4.65, 20.44], [-6.04, -1.16, 23.57], [-4.03, 4.65, 24.83], [-4.02, 4.64, 27.61], [-6.04, -1.19, 28.89], [-10.06, -1.16, 6.65], [-8.05, -2.32, 7.92], [-8.05, -2.32, 10.71], [0.0, 2.32, 11.98], [-8.05, -2.32, 15.11], [0.0, 2.32, 16.38], [0.0, 2.32, 19.17], [-8.05, -2.32, 20.44], [0.0, 2.32, 23.57], [-8.05, -2.33, 24.84], [-8.06, -2.34, 27.64], [-0.01, 2.33, 28.9], [-2.01, 5.82, 6.65], [-10.06, 1.17, 7.92], [0.0, 4.65, 10.71], [-2.01, 5.81, 11.98], [0.0, 4.65, 15.11], [-2.01, 5.81, 16.38], [-2.01, 5.81, 19.17], [0.0, 4.65, 20.44], [-2.01, 5.81, 23.57], [-10.06, 1.16, 24.83], [-0.0, 4.64, 27.61], [-2.01, 5.83, 28.86], [-5.39, 0.57, 49.32], [-5.39, 4.06, 49.32], [-5.38, 4.07, 45.9], [-5.38, 0.58, 45.9], [-5.39, 0.57, 42.45], [-5.39, 4.06, 42.45], [-5.39, 4.06, 39.02], [-5.39, 0.57, 39.02], [-5.39, 0.57, 35.59], [-5.39, 4.06, 35.59], [-5.39, 4.06, 32.18], [-5.39, 0.6, 32.19], [-2.04, 4.06, 49.32], [-2.04, 0.58, 49.32], [-2.03, 0.58, 45.9], [-2.03, 4.06, 45.9], [-2.04, 4.06, 42.45], [-2.04, 0.57, 42.45], [-2.04, 0.57, 39.02], [-2.04, 4.06, 39.02], [-2.04, 4.05, 35.59], [-2.04, 0.56, 35.59], [-2.03, 0.58, 32.18], [-2.03, 4.03, 32.18], [-8.75, -2.91, 49.32], [-8.75, 0.58, 49.32], [-8.74, 0.58, 45.9], [-8.74, -2.91, 45.9], [-8.75, -2.91, 42.45], [-8.75, 0.57, 42.45], [-8.75, 0.57, 39.02], [-8.75, -2.91, 39.02], [-8.74, -2.91, 35.59], [-8.75, 0.58, 35.59], [-8.74, 0.58, 32.18], [-8.74, -2.89, 32.19]], "largest_force_eV_per_A": 0.007}, "run_times": ["structure search with the learned potential PET-MAD and D3 (96 atoms): 113 s on 16 vCPUs (AMD EPYC).", "r²SCAN+rVV10 potentials and edges of a bulk crystal in our DFT code, 2 runs (2 to 8 atoms): 4 to 8 s each on 16 vCPUs (AMD EPYC, Intel Xeon).", "HSE06 band edges of a bulk crystal in our DFT code, 2 runs (2 to 8 atoms): 5 to 14 s each on 16 vCPUs (AMD EPYC, Intel Xeon).", "r²SCAN+rVV10 relaxation of a slab in our DFT code, 3 runs (36 to 96 atoms): 29 to 539 s each on 16 vCPUs (Intel Xeon).", "r²SCAN+rVV10 single point of a slab in our DFT code, 3 runs (36 to 96 atoms): 17 to 216 s each on 16 vCPUs (AMD EPYC, Intel Xeon)."]}